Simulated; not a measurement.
{"series": "Adsorption of the compounds MF4 on Mo(110), with half a layer of O in threefold hollows (2×1)", "what_changes": "the central atom M", "about": "These values are gathered from the members' own records, and the series may have further members that aren't given here. A pair of members is compared in the methods that have both. The methods disagree on it if two put it in opposite orders, each by more than any stated margin, and it's otherwise too close to tell if one is within that margin. Signs are counted likewise. A percentage is null where the mean size is within the margin. Agreement between methods doesn't show that they're right.", "quantities": [{"quantity": "adsorption energy, in eV", "methods_and_checks": ["Plane-wave PAW DFT, with one adsorbate in a periodic slab's cell. A learned potential proposed the poses, r²SCAN+rVV10 relaxed the best, and the other functionals took its lowest structure, which they relaxed again on metals and left as it was elsewhere, so another form may be lower in them. Each value is for the lowest structure found in which the adsorbate stays whole, counted from the clean slab and the free adsorbate, and is negative for binding. A member that reacted in every start, or in effect in its lowest structure, is missing. Reactions weren't searched for and no barrier was calculated, so a member with no remark on a lower product may be only metastable too. Members can also differ in their cell, as each one's coverage shows, and unlike surfaces in their slab's thickness and in how fully they're ended."], "members": [{"member": "CF4", "note": "0.9 per nm²; no bond to the surface; its class is unchecked against measurements", "r²SCAN+rVV10": -0.27, "rev-vdW-DF2": -0.18, "vdW-DF2": -0.21}, {"member": "SiF4", "note": "0.9 per nm²; Si bonded to the surface's O at 1.72 Å, with 1 Si–F bond much stretched; the search also met a lower product of a reaction, at -0.84 eV in r²SCAN+rVV10; its class is unchecked against measurements; its own record has a doubt", "r²SCAN+rVV10": -0.44, "rev-vdW-DF2": -0.18}, {"member": "HfF4", "note": "0.9 per nm²; Hf bonded to the surface's O at 2.24 Å; its class is unchecked against measurements", "r²SCAN+rVV10": -1.94, "rev-vdW-DF2": -1.47, "vdW-DF2": -1.44}], "agreement": {"margin": 0.05, "all methods": {"on_each_member's_sign": {"agree": 3, "disagree": 0}, "on_each_pair's_order": {"agree": 2, "disagree": 0, "too_close_to_tell": 1}}, "rev-vdW-DF2 against r²SCAN+rVV10": {"on_each_member's_sign": {"agree": 3, "disagree": 0}, "on_each_pair's_order": {"agree": 2, "disagree": 0, "too_close_to_tell": 1}, "mean_difference": 0.273, "mean_absolute_difference_as_percent_of_the_mean_size": 30.9, "mean_absolute_difference_in_changes_between_members_as_percent_of_their_mean_size": 22.8}, "vdW-DF2 against r²SCAN+rVV10": {"on_each_member's_sign": {"agree": 2, "disagree": 0}, "on_each_pair's_order": {"agree": 1, "disagree": 0}, "mean_difference": 0.28, "mean_absolute_difference_as_percent_of_the_mean_size": 25.3, "mean_absolute_difference_in_changes_between_members_as_percent_of_their_mean_size": 26.3}}}]}